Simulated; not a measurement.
{"property": "local vibrational modes of a defect", "host": "zircon, ZrSiO₄", "formula": "ZrSiO4", "defect": "F on a site of O paired with P on a site of Si", "symbol": "F_O–P_Si", "charge": "0", "space_group_of_the_host": "I4_1/amd", "series": ["Local modes of P on a site of Si paired with another defect, in zircon, ZrSiO₄", "Local modes of F_O–P_Si in zircon, ZrSiO₄, by charge", "Local modes of F_O–P_Si(0) across hosts"], "method": "Every value is calculated by DFT, and not measured, in the plane-wave PAW program VASP 6.6.1, and is in the meta-GGA r²SCAN unless it's under another method's name. The cell has 96 sites, on the lattice of r²SCAN in our DFT code, with one mean-value k-point, a cutoff of 500 eV and the PAW files F_GW_new, O_GW_new, P_GW, Si and Zr_sv_GW. Each run began with a rough one in PBEsol. The form and spin that it starts from were the lowest at this charge in HSE06, in a search of many sites, shapes and spins in our DFT code, on an earlier build, in which this charge is stable for some Fermi levels. That leaves out states whose carrier spreads into the host's bands. Such a search misses a lower form in about 4% of cases. r²SCAN relaxed that start, and moved each light atom (P#1 and F#2) by ±0.02 Å along three axes. The other force constants began as the perfect supercell's in r²SCAN, with guessed springs for new bonds. Those that a local mode needs were then calculated, by further moves along it, until at least 95% of it lay along calculated moves. That analysis is by our own code. To compare methods, the screened hybrid HSE06 and the GGAs PBEsol and RPBE were each set to relax the defect in that cell, and to move it there along the highest of those modes, up to three (only the highest of a degenerate set), allowing for a small change in their shape. All keep that one lattice. Each method's own would change its values. There is no dispersion term, spin–orbit coupling, temperature or zero-point expansion of the lattice.", "lab_check": "For modes of heavier atoms, r²SCAN passed a check against 45 measured lines in semiconductors, with none in an oxide. It found no mode for one. Its harmonic values of the rest were 2.0% off on average and 9% at worst, and its changes between defects in one host were 8% off, with the right sign in 269 of the 270 that were over 3%. HSE06 was about 2% off, and PBEsol and RPBE 3 to 4% too low. Over both H and heavier atoms, 45 isotope shifts were 4.6% off. Most of the measured lines were read in abstracts, reviews and tables, and no mode in a gap of the host's bands was among them.", "known_error": "In 95 defects in oxides, nitrides and other crystals with wide gaps, a cell of about twice this size changed local modes by 0.5% on average and 2.6% at most, but for one that relaxed otherwise. A 2×2×2 k-mesh changed those of about 120 defects by 0.2% on average and 3% at most. Harder PAW files at 950 eV changed 115 defects' modes by 0.5% on average and 7% at most. Moving every atom changed three defects' by at most 0.2%. A mode near a band's edge can count as local in one cell and not in another, and one can be missed if it's weakly localised, above all in a gap, or if it lies mostly on a displaced neighbour. Under 1,000 cm⁻¹ HSE06's values, which come from its forces, are now and then rough. ", "definitions": "A local mode here lies outside the perfect crystal's phonon bands (over 1% above their top, or in a gap and 2.5% clear of them), and has at least 30% of its kinetic energy on the light atoms and their neighbours. The defect's other atoms may have modes of their own, which are given apart, and only where they were calculated and lie over 2% above the bands. The point group is that of the atoms within about 3 Å of the defect, to 0.05 Å. Modes that it makes degenerate are given as one, at their mean, since the cell's shape and its k-points can split them, and can lower the point group too. Wavenumbers are harmonic unless they're called anharmonic, and are for each element's commonest isotope. Whether a mode shows in infrared absorption or Raman scattering isn't calculated. A light atom's force constants and own wavenumbers are with every other atom held, along its three principal axes, and aren't lines of a spectrum. Its quartiles are those of the wavenumbers among which its kinetic energy along that axis is shared once all atoms move. Inside the host's bands these are rough, since they rest mostly on the perfect crystal's force constants, and are no sharp lines. A small v is a vacancy.", "structure_in_r²SCAN": {"shape": "One P lies between the sites, with 3 O at 1.57 to 1.59 Å and 1 Si at 2.34 Å. One F lies on a 3-fold site of O, with 2 Zr at 2.08 to 2.20 Å and 2 O at 2.41 to 2.47 Å. A 4-fold site of Si is empty, 1.10 Å from the P and 1.75 Å from the F. Those two atoms are 2.82 Å apart.", "point_group": "Cs", "atoms_Å": {"P#1": "0.000 0.000 0.000", "F#2": "0.001 -2.301 -1.637", "O#3": "0.001 0.168 -1.559", "O#4": "-1.180 -0.885 0.589", "O#5": "1.180 -0.886 0.589", "Zr#6": "0.000 -4.350 -1.979", "Zr#7": "0.000 -1.034 -3.440", "Si#8": "0.000 2.124 0.976", "O#9": "0.000 -3.108 -3.909", "O#10": "1.250 2.458 -0.073", "O#11": "-1.250 2.458 -0.072"}, "largest_force_left_eV/Å": 0.006}, "electrons_in_r²SCAN": {"net_spin_μB": 0, "least_gap_within_one_spin_at_the_k_point_eV": 3.44, "energies_of_other_net_spins_above_it_unrelaxed_eV": {"2 μB": 3.78}}, "top_of_the_host's_phonon_bands_in_r²SCAN": "1104 cm⁻¹, from the force constants of a perfect cell of 180 sites. Those lack the long-range field of the longest longitudinal optical waves, which may lie higher, or in a gap. Without that field a gap among the optical bands can also close, and a mode in it then isn't listed.", "local_modes": [{"r²SCAN_wavenumber_cm⁻¹": 832, "degeneracy": 1, "lies": "in the gap between the host's phonon bands, from 676 to 869 cm⁻¹", "motion": "It's mostly a motion of other atoms, with under a tenth of its kinetic energy on P#1 and F#2.", "shares_of_its_kinetic_energy": {"O#10": 0.24, "O#11": 0.22, "Si#8": 0.22, "O#5": 0.03, "O#4": 0.03, "P#1": 0.03}, "moves_for_a_longest_of_1": {"P#1": "-0.23 0.00 0.00", "O#4": "0.28 0.20 -0.10", "O#5": "0.29 -0.21 0.10", "Si#8": "0.72 0.01 -0.01", "O#10": "-0.83 -0.21 0.52", "O#11": "-0.80 0.20 -0.50"}, "changes_of_bonds_with_those_moves": {"P#1–O#4": -0.52, "P#1–O#5": 0.54}, "by_method_cm⁻¹": {"r²SCAN": 832, "HSE06": 830, "PBEsol": 815, "RPBE": 825}, "methods'_range_as_%_of_their_mean": 2.1}], "light_atoms_in_r²SCAN": [{"atom": "P#1", "neighbours_Å": {"O#3": 1.568, "O#4": 1.588, "O#5": 1.588, "Si#8": 2.337}, "principal_axes": [{"axis": "0.00 -0.44 0.90", "force_constant_eV/Å²": 58.3, "own_wavenumber_cm⁻¹": 716, "quartiles_cm⁻¹": [370, 580, 970]}, {"axis": "1.00 0.01 0.01", "force_constant_eV/Å²": 38.1, "own_wavenumber_cm⁻¹": 578, "quartiles_cm⁻¹": [250, 420, 850]}, {"axis": "-0.01 0.90 0.44", "force_constant_eV/Å²": 37.4, "own_wavenumber_cm⁻¹": 573, "quartiles_cm⁻¹": [260, 470, 650]}]}, {"atom": "F#2", "neighbours_Å": {"Zr#6": 2.077, "Zr#7": 2.204, "O#9": 2.411, "O#3": 2.47}, "principal_axes": [{"axis": "0.00 0.94 0.33", "force_constant_eV/Å²": 14.9, "own_wavenumber_cm⁻¹": 462, "quartiles_cm⁻¹": [420, 450, 510]}, {"axis": "0.00 0.33 -0.94", "force_constant_eV/Å²": 8.55, "own_wavenumber_cm⁻¹": 350, "quartiles_cm⁻¹": [310, 350, 380]}, {"axis": "1.00 0.00 0.00", "force_constant_eV/Å²": 2.49, "own_wavenumber_cm⁻¹": 189, "quartiles_cm⁻¹": [150, 150, 190]}]}], "bonds_by_method_Å": {"mean from P#1 to O#3, O#4 and O#5": {"r²SCAN": 1.582, "HSE06": 1.58, "PBEsol": 1.595, "RPBE": 1.596}, "F#2–Zr#6": {"r²SCAN": 2.077, "HSE06": 2.073, "PBEsol": 2.076, "RPBE": 2.08}}, "host_crystal": {"primitive_cell_Å": ["3.3114 3.3114 2.9940", "-3.3114 -3.3114 2.9940", "3.3114 -3.3114 -2.9940"], "supercell_matrices": {"96 sites": [[2, 0, 0], [0, 2, 0], [0, 0, 2]]}}, "run_times": ["r²SCAN relaxation, force constants and local modes, in VASP, in the small cell (96 atoms): 5,338 s on 16 vCPUs (Intel Xeon).", "HSE06 relaxation and displacements, in VASP, in the small cell (96 atoms): 3,379 s on 32 vCPUs (Intel Xeon).", "PBEsol relaxation and displacements, in VASP, in the small cell (96 atoms): 760 s on 16 vCPUs (Intel Xeon).", "RPBE relaxation and displacements, in VASP, in the small cell (96 atoms): 808 s on 16 vCPUs (Intel Xeon).", "r²SCAN single point at another spin, in VASP, in the small cell (96 atoms): 521 s on 16 vCPUs (Intel Xeon)."]}